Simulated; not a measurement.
{"series": "Solutes and the host's own atoms diffusing along the Σ19 (116)[1-10] symmetric tilt boundary of W (bcc)", "what_changes": "the moving element", "about": "These values are gathered from the members' own records, and the series may have further members that aren't given here. A pair of members is compared in the methods that have both. The methods disagree on it if two put it in opposite orders, each by more than any stated margin, and it's otherwise too close to tell if one is within that margin. Signs are counted likewise. A percentage is null where the mean size is within the margin. Agreement between methods doesn't show that they're right.", "quantities": [{"quantity": "activation energy in the easiest direction, in eV", "methods_and_checks": ["r²SCAN forms and saddles in the DFT code, from a learned potential's search, with the other methods as single points on those structures, scaled to their own lattices. They're at 0 K, with one defect in a small periodic cell. Each activation energy counts from the lowest state in its own cell, so a boundary that binds the mover can have a higher one than the crystal and still carry more. H, B, C, N and O were made to travel only as interstitials. This sort missed its lab check, of activation energies in metals. Differences between guests in one metal were off by 0.41 eV, or 148% of their measured size. Differences between metals' self-diffusion were off by 0.50 eV, or 54% of their measured size. Most guests' measurements are of the triple product, which includes segregation, and were compared with the route's top over the guest in the perfect crystal. The median of three of our higher-energy boundaries stood for a polycrystal. Each was taken in its easiest direction, though a real polycrystal needs the harder ones too."], "members": [{"member": "H", "r²SCAN": 0.23, "PBEsol": 0.16, "RPBE": 0.18}, {"member": "B", "r²SCAN": 1.52, "PBEsol": 1.51, "RPBE": 1.4}, {"member": "C", "r²SCAN": 0.9, "PBEsol": 0.95, "RPBE": 0.85}, {"member": "N", "r²SCAN": 0.97, "PBEsol": 0.99, "RPBE": 0.91}, {"member": "O", "r²SCAN": 1.12, "PBEsol": 0.97, "RPBE": 0.95}, {"member": "F", "note": "For F in place of W, with one W vacancy, at the boundary: in this narrow cell it can travel through its periodic image, by a closed row of displaced atoms or by leaving a part of itself behind, which is no lone defect's route. Such forms, and the hops whose proposed paths do so, were set aside. ", "r²SCAN": 0.8, "PBEsol": 0.83, "RPBE": 0.83}, {"member": "Si", "r²SCAN": 1.63, "PBEsol": 1.6, "RPBE": 1.48}, {"member": "Cl", "note": "For Cl in place of W, with one W vacancy, at the boundary: in this narrow cell it can travel through its periodic image, by a closed row of displaced atoms or by leaving a part of itself behind, which is no lone defect's route. Such forms, and the hops whose proposed paths do so, were set aside. ", "r²SCAN": 1.3, "PBEsol": 1.25, "RPBE": 1.28}, {"member": "Ti", "r²SCAN": 2.35, "PBEsol": 2.11, "RPBE": 2.19}, {"member": "W's own atoms", "r²SCAN": 1.79, "PBEsol": 1.63, "RPBE": 1.63}], "agreement": {"margin": 0.05, "all methods": {"on_each_member's_sign": {"agree": 10, "disagree": 0}, "on_each_pair's_order": {"agree": 40, "disagree": 0, "too_close_to_tell": 5}}, "PBEsol against r²SCAN": {"on_each_member's_sign": {"agree": 10, "disagree": 0}, "on_each_pair's_order": {"agree": 41, "disagree": 0, "too_close_to_tell": 4}, "mean_difference": -0.061, "mean_absolute_difference_as_percent_of_the_mean_size": 6.4, "mean_absolute_difference_in_changes_between_members_as_percent_of_their_mean_size": 15.8}, "RPBE against r²SCAN": {"on_each_member's_sign": {"agree": 10, "disagree": 0}, "on_each_pair's_order": {"agree": 43, "disagree": 0, "too_close_to_tell": 2}, "mean_difference": -0.091, "mean_absolute_difference_as_percent_of_the_mean_size": 7.7, "mean_absolute_difference_in_changes_between_members_as_percent_of_their_mean_size": 11.7}}}, {"quantity": "segregation energy of the lowest state, in eV (negative where it's bound)", "methods_and_checks": ["r²SCAN forms and saddles in the DFT code, from a learned potential's search, with the other methods as single points on those structures, scaled to their own lattices. They're at 0 K, with one defect in a small periodic cell. Each activation energy counts from the lowest state in its own cell, so a boundary that binds the mover can have a higher one than the crystal and still carry more. H, B, C, N and O were made to travel only as interstitials. This sort missed its lab check, of activation energies in metals. Differences between guests in one metal were off by 0.41 eV, or 148% of their measured size. Differences between metals' self-diffusion were off by 0.50 eV, or 54% of their measured size. Most guests' measurements are of the triple product, which includes segregation, and were compared with the route's top over the guest in the perfect crystal. The median of three of our higher-energy boundaries stood for a polycrystal. Each was taken in its easiest direction, though a real polycrystal needs the harder ones too."], "members": [{"member": "H", "r²SCAN": -1.16, "PBEsol": -1.13, "RPBE": -1.07}, {"member": "B", "r²SCAN": -4.13, "PBEsol": -4.04, "RPBE": -3.75}, {"member": "C", "r²SCAN": -2.89, "PBEsol": -2.86, "RPBE": -2.57}, {"member": "N", "r²SCAN": -2.8, "PBEsol": -2.7, "RPBE": -2.58}, {"member": "O", "r²SCAN": -3.62, "PBEsol": -3.42, "RPBE": -3.33}, {"member": "F", "note": "For F in place of W, with one W vacancy, at the boundary: in this narrow cell it can travel through its periodic image, by a closed row of displaced atoms or by leaving a part of itself behind, which is no lone defect's route. Such forms, and the hops whose proposed paths do so, were set aside. ", "r²SCAN": -3.92, "PBEsol": -3.75, "RPBE": -3.6}, {"member": "Si", "r²SCAN": -2.26, "PBEsol": -2.06, "RPBE": -2.05}, {"member": "Cl", "note": "For Cl in place of W, with one W vacancy, at the boundary: in this narrow cell it can travel through its periodic image, by a closed row of displaced atoms or by leaving a part of itself behind, which is no lone defect's route. Such forms, and the hops whose proposed paths do so, were set aside. ", "r²SCAN": -3.82, "PBEsol": -3.49, "RPBE": -3.34}, {"member": "Ti", "r²SCAN": -0.34, "PBEsol": -0.26, "RPBE": -0.32}], "agreement": {"margin": 0.05, "all methods": {"on_each_member's_sign": {"agree": 9, "disagree": 0}, "on_each_pair's_order": {"agree": 34, "disagree": 0, "too_close_to_tell": 2}}, "PBEsol against r²SCAN": {"on_each_member's_sign": {"agree": 9, "disagree": 0}, "on_each_pair's_order": {"agree": 36, "disagree": 0}, "mean_difference": 0.137, "mean_absolute_difference_as_percent_of_the_mean_size": 4.9, "mean_absolute_difference_in_changes_between_members_as_percent_of_their_mean_size": 7.4}, "RPBE against r²SCAN": {"on_each_member's_sign": {"agree": 9, "disagree": 0}, "on_each_pair's_order": {"agree": 34, "disagree": 0, "too_close_to_tell": 2}, "mean_difference": 0.259, "mean_absolute_difference_as_percent_of_the_mean_size": 9.3, "mean_absolute_difference_in_changes_between_members_as_percent_of_their_mean_size": 11.1}}}, {"quantity": "activation energy in the easiest direction less the perfect crystal's, in eV", "methods_and_checks": ["r²SCAN forms and saddles in the DFT code, from a learned potential's search, with the other methods as single points on those structures, scaled to their own lattices. They're at 0 K, with one defect in a small periodic cell. Each activation energy counts from the lowest state in its own cell, so a boundary that binds the mover can have a higher one than the crystal and still carry more. H, B, C, N and O were made to travel only as interstitials. This sort missed its lab check, of activation energies in metals. Differences between guests in one metal were off by 0.41 eV, or 148% of their measured size. Differences between metals' self-diffusion were off by 0.50 eV, or 54% of their measured size. Most guests' measurements are of the triple product, which includes segregation, and were compared with the route's top over the guest in the perfect crystal. The median of three of our higher-energy boundaries stood for a polycrystal. Each was taken in its easiest direction, though a real polycrystal needs the harder ones too."], "members": [{"member": "H", "r²SCAN": 0.01, "PBEsol": -0.05, "RPBE": -0.02}, {"member": "B", "r²SCAN": -0.18, "PBEsol": -0.09, "RPBE": -0.17}, {"member": "C", "r²SCAN": -0.71, "PBEsol": -0.61, "RPBE": -0.63}, {"member": "N", "r²SCAN": 0.14, "PBEsol": 0.23, "RPBE": 0.23}, {"member": "O", "r²SCAN": 0.95, "PBEsol": 0.76, "RPBE": 0.75}, {"member": "F", "note": "For F in place of W, with one W vacancy, at the boundary: in this narrow cell it can travel through its periodic image, by a closed row of displaced atoms or by leaving a part of itself behind, which is no lone defect's route. Such forms, and the hops whose proposed paths do so, were set aside. ", "r²SCAN": -0.16, "PBEsol": -0.21, "RPBE": -0.31}, {"member": "Si", "r²SCAN": -3.62, "PBEsol": -3.38, "RPBE": -3.21}, {"member": "Cl", "note": "For Cl in place of W, with one W vacancy, at the boundary: in this narrow cell it can travel through its periodic image, by a closed row of displaced atoms or by leaving a part of itself behind, which is no lone defect's route. Such forms, and the hops whose proposed paths do so, were set aside. ", "r²SCAN": -2.68, "PBEsol": -2.77, "RPBE": -2.6}, {"member": "Ti", "r²SCAN": -3.22, "PBEsol": -3.18, "RPBE": -2.79}, {"member": "W's own atoms", "r²SCAN": -3.7, "PBEsol": -3.52, "RPBE": -3.24}], "agreement": {"margin": 0.05, "all methods": {"on_each_member's_sign": {"agree": 9, "disagree": 0, "too_close_to_tell": 1}, "on_each_pair's_order": {"agree": 42, "disagree": 0, "too_close_to_tell": 3}}, "PBEsol against r²SCAN": {"on_each_member's_sign": {"agree": 9, "disagree": 0, "too_close_to_tell": 1}, "on_each_pair's_order": {"agree": 43, "disagree": 0, "too_close_to_tell": 2}, "mean_difference": 0.035, "mean_absolute_difference_as_percent_of_the_mean_size": 7.4, "mean_absolute_difference_in_changes_between_members_as_percent_of_their_mean_size": 7.6}, "RPBE against r²SCAN": {"on_each_member's_sign": {"agree": 9, "disagree": 0, "too_close_to_tell": 1}, "on_each_pair's_order": {"agree": 43, "disagree": 0, "too_close_to_tell": 2}, "mean_difference": 0.118, "mean_absolute_difference_as_percent_of_the_mean_size": 12.6, "mean_absolute_difference_in_changes_between_members_as_percent_of_their_mean_size": 13.5}}}, {"quantity": "activation energy of that mover's dilute flux in the easiest direction less the perfect crystal's, in eV (with the segregation energy counted)", "methods_and_checks": ["r²SCAN forms and saddles in the DFT code, from a learned potential's search, with the other methods as single points on those structures, scaled to their own lattices. They're at 0 K, with one defect in a small periodic cell. Each activation energy counts from the lowest state in its own cell, so a boundary that binds the mover can have a higher one than the crystal and still carry more. H, B, C, N and O were made to travel only as interstitials. This sort missed its lab check, of activation energies in metals. Differences between guests in one metal were off by 0.41 eV, or 148% of their measured size. Differences between metals' self-diffusion were off by 0.50 eV, or 54% of their measured size. Most guests' measurements are of the triple product, which includes segregation, and were compared with the route's top over the guest in the perfect crystal. The median of three of our higher-energy boundaries stood for a polycrystal. Each was taken in its easiest direction, though a real polycrystal needs the harder ones too."], "members": [{"member": "H", "r²SCAN": -1.15, "PBEsol": -1.18, "RPBE": -1.09}, {"member": "B", "r²SCAN": -4.31, "PBEsol": -4.13, "RPBE": -3.91}, {"member": "C", "r²SCAN": -3.6, "PBEsol": -3.47, "RPBE": -3.19}, {"member": "N", "r²SCAN": -2.65, "PBEsol": -2.47, "RPBE": -2.35}, {"member": "O", "r²SCAN": -2.66, "PBEsol": -2.65, "RPBE": -2.58}, {"member": "F", "note": "For F in place of W, with one W vacancy, at the boundary: in this narrow cell it can travel through its periodic image, by a closed row of displaced atoms or by leaving a part of itself behind, which is no lone defect's route. Such forms, and the hops whose proposed paths do so, were set aside. ", "r²SCAN": -4.08, "PBEsol": -3.95, "RPBE": -3.91}, {"member": "Si", "r²SCAN": -5.88, "PBEsol": -5.45, "RPBE": -5.26}, {"member": "Cl", "note": "For Cl in place of W, with one W vacancy, at the boundary: in this narrow cell it can travel through its periodic image, by a closed row of displaced atoms or by leaving a part of itself behind, which is no lone defect's route. Such forms, and the hops whose proposed paths do so, were set aside. ", "r²SCAN": -6.5, "PBEsol": -6.26, "RPBE": -5.94}, {"member": "Ti", "r²SCAN": -3.56, "PBEsol": -3.44, "RPBE": -3.11}], "agreement": {"margin": 0.05, "all methods": {"on_each_member's_sign": {"agree": 9, "disagree": 0}, "on_each_pair's_order": {"agree": 33, "disagree": 0, "too_close_to_tell": 3}}, "PBEsol against r²SCAN": {"on_each_member's_sign": {"agree": 9, "disagree": 0}, "on_each_pair's_order": {"agree": 34, "disagree": 0, "too_close_to_tell": 2}, "mean_difference": 0.154, "mean_absolute_difference_as_percent_of_the_mean_size": 4.2, "mean_absolute_difference_in_changes_between_members_as_percent_of_their_mean_size": 7.7}, "RPBE against r²SCAN": {"on_each_member's_sign": {"agree": 9, "disagree": 0}, "on_each_pair's_order": {"agree": 33, "disagree": 0, "too_close_to_tell": 3}, "mean_difference": 0.339, "mean_absolute_difference_as_percent_of_the_mean_size": 8.9, "mean_absolute_difference_in_changes_between_members_as_percent_of_their_mean_size": 12.5}}}]}